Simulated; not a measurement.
{"material": "P-6m2 NbN(10-10) on P4₂/mnm GeO₂(100)", "family": "metals on semiconductors and insulators", "design": {"substrate": "GeO2", "film": "NbN P-6m2", "fit": 1}, "method": "One abrupt interface between two stoichiometric slabs in vacuum, at 0 K, with the film strained to the substrate. Indices are on the axes of each space group's standard setting. Each crystal was relaxed beforehand in r²SCAN+rVV10 in VASP. The learned potential PET-MAD ranked its faces and endings, and with D3 chose the arrangement, and but for magnetic metals and some other magnets set the film's thinning and inner displacements and each slab's far face, which DFT holds as they are. r²SCAN+rVV10 in our DFT code (PAW, 480 eV, dipole correction) relaxed up to 6 Å on each side of the interface, and the same atoms of each slab alone, for up to three pairs of endings. The values are those of the pair with the highest work of separation less the cost of its two cuts, which is the potential's less what the bare slabs gain in DFT. Band edges are those of the unstrained bulk crystals in HSE06, plus any spin–orbit shift from r²SCAN in VASP, lined up by the atoms' potentials in each slab's middle, and followed to the interface along any field there.", "check_against_measurements": {"summary": "The barriers were compared with published measurements on 249 pairs, whatever face was measured and with a pair's two barriers related by its measured gap, and were 0.45 eV off for electrons and 0.53 for holes (root mean square), with the largest misses on wide gaps. Their differences between two substrates under one metal beat predicting none, though for electrons only narrowly without the gaps of over 5 eV, but those between two metals on one substrate didn't: they were 0.44 eV off against 0.38, though 70% of those measured at 0.2 eV or more had the right sign. The works were compared with those of 62 pairs, mostly from liquid drops on ceramics or glass and then raised by 28% (the median by which the solid metals' calculated surface energies exceed their liquids' measured surface tensions), and were 0.76 J/m² too high on average, most of all on nitrides, SiC and diamond, and their differences were worse than predicting none (1.04 against 0.54 J/m²). The dipole is unchecked. Where two metals' barriers were calculated to differ by 0.65 eV or more, the measured difference was typically a third of that, so a ranking of metals is the calculation's, and may not hold in real contacts. The 25 electron barriers that were calculated at 0.6 eV or less, with 1.5 eV or more for holes, were 0.5 eV too low on average. About a fifth of the library was added after this comparison: most of its magnets, ordered alloys and semimetals, every crystal of over 24 atoms, and those with Pr, Nd or a noble gas. Eleven electron barriers with those metals, seven of them Cr's, were then 0.77 eV off, or 0.43 without Cr on BN, which was 2.2 eV too low. Three more were stopped unfinished.", "properties": {"electron barrier": {"bar": "missed, with an error in a change of substrate of 0.63 eV, against a bar of 0.40 and 1.31 for predicting no change", "least_change_taken_as_resolved": "0.65 eV"}, "hole barrier": {"bar": "missed, with an error in a change of substrate of 0.80 eV, against a bar of 0.40 and 1.71 for predicting no change", "least_change_taken_as_resolved": "0.8 eV"}}, "failed": {"a barrier's change between two metals on one substrate": "an error of 0.44 eV, against a bar of 0.40 and 0.38 for predicting no change", "work of separation": "an error in a change of 1.04 J/m², against a bar of 0.45 and 0.54 for predicting no change"}}, "warnings": ["Nothing tests how far the two crystals would react in time, or whether this interface could be grown. Other faces, endings or oxygen contents can give very different values."], "caution": "Some of these results are doubtful; see the notes after them.", "substrate": {"formula": "GeO2", "space_group": "P4_2/mnm", "lattice_lengths_A": [4.4, 4.4, 2.875], "face": "(100)", "cells_in_the_ending": 1, "outer_planes_before_relaxing": "O, Ge at 0.9 Å, O at 1.7 Å, O at 2.2 Å", "on_the_relaxed_bare_face": "each element's outermost atom lies at a depth of 0.0 Å for O and 1.0 Å for Ge", "hse06_gap_eV": 3.75, "r2scan_rvv10_gap_without_spin_orbit_coupling_eV": 2.51, "spin_orbit_coupling_included": true, "bare_ionisation_energy_eV": 9.57, "bare_electron_affinity_eV": 5.82}, "film": {"formula": "NbN", "space_group": "P-6m2", "lattice_lengths_A": [2.948, 2.948, 2.873], "face": "(10-10)", "cells_in_the_ending": 1, "outer_planes_before_relaxing": "N, Nb at 0.9 Å, N at 2.6 Å", "on_the_relaxed_bare_face": "each element's outermost atom lies at a depth of 0.0 Å for N and 0.6 Å for Nb", "note": "The lattice lengths are the unstrained crystal's, and the bare levels the strained film's.", "bare_work_function_eV": 5.66}, "fit": "3 cells of NbN(10-10) on 2 of GeO₂(100), with [0001] along [001], in 25.3 Å² and 78 atoms; the film is strained by +0.1% and −0.5% in the plane and +0.2% along its normal", "values": {"electron_barrier_eV": 1.0, "hole_barrier_eV": 2.75, "work_of_separation_J_per_m2": 1.15, "shortest_distance_across_A": 2.05, "interface_dipole_eV": -1.16}, "standard_errors": {}, "definitions": {"electron_barrier_eV": "The substrate's conduction edge less the Fermi level.", "hole_barrier_eV": "The Fermi level less the substrate's valence edge.", "work_of_separation_J_per_m2": "The energy to part the interface into two relaxed slabs, with the film still strained.", "shortest_distance_across_A": "The shortest distance between an atom of the substrate and one of the film.", "interface_dipole_eV": "How far joining raises the film's levels against the substrate's, from where a common vacuum level puts them."}, "search": ["the learned potential PET-MAD, with D3's dispersion, relaxed 32 placings, and has a work of separation of 1.11 J/m² for this one", "GeO₂ ends, before relaxing and in one cell of its face, in O, Ge at 0.9 Å, O at 1.7 Å, O at 2.2 Å", "NbN ends, before relaxing and in one cell of its face, in N, Nb at 0.9 Å, N at 2.6 Å"], "other_endings": [], "bonding": "shortest distance across 2.05 Å (N–Ge, the film's atom first); contacts within 1.17 times their covalent radii and 0.7 Å of both atoms' shortest: N–Ge 4.0 per nm² at 2.05 Å, Nb–O 7.9 per nm² at 2.14–2.16 Å", "structure": {"cell_A": [[2.875, 0.0, 0.0], [0.0, 8.799, 0.0], [0.0, 0.0, 43.2]], "symbols": "O Ge O O Ge O O Ge O O Ge O O Ge O O Ge O O Ge O O Ge O O Ge O O Ge O O Ge O O Ge O O Ge O O Ge O O Ge O O Ge O Nb N Nb N Nb N Nb N Nb N Nb N Nb N Nb N Nb N Nb N Nb N Nb N Nb N Nb N Nb N", "substrate_atoms": 48, "positions_from_the_learned_potential_A": [[2.87, 1.6, 6.85], [1.44, 2.12, 7.83], [0.0, 3.2, 8.6], [1.44, 0.92, 9.21], [0.0, 0.0, 10.03], [1.44, 3.54, 10.87], [2.88, 1.34, 11.38], [1.44, 2.2, 12.23], [0.0, 3.06, 13.08], [1.44, 0.86, 13.57], [0.0, 0.0, 14.43], [1.44, 3.54, 15.28], [0.0, 1.34, 15.77], [1.44, 2.2, 16.63], [0.0, 3.06, 17.48], [1.44, 0.86, 17.97], [0.0, 0.0, 18.83], [1.44, 3.53, 19.71], [2.88, 1.28, 20.32], [1.44, 2.2, 21.13], [2.88, 3.08, 21.95], [1.44, 0.86, 22.75], [2.87, 8.53, 23.32], [1.44, 3.75, 24.01], [2.87, 6.0, 6.85], [1.44, 6.52, 7.83], [0.0, 7.6, 8.6], [1.44, 5.32, 9.21], [0.0, 4.4, 10.03], [1.44, 7.94, 10.87], [2.88, 5.74, 11.38], [1.44, 6.6, 12.23], [0.0, 7.46, 13.08], [1.44, 5.26, 13.57], [0.0, 4.4, 14.43], [1.44, 7.94, 15.28], [0.0, 5.74, 15.77], [1.44, 6.6, 16.63], [0.0, 7.46, 17.48], [1.44, 5.26, 17.97], [0.0, 4.4, 18.83], [1.44, 7.95, 19.64], [2.87, 5.76, 20.13], [1.44, 6.64, 20.95], [2.87, 7.55, 21.74], [1.44, 5.36, 22.3], [2.87, 4.55, 23.2], [1.44, 7.41, 23.86], [1.44, 1.22, 36.35], [2.87, 2.68, 35.5], [1.44, 2.68, 33.81], [2.87, 4.15, 32.95], [1.44, 1.22, 31.24], [2.87, 2.68, 30.39], [1.44, 2.69, 28.71], [2.87, 4.18, 27.85], [1.44, 4.12, 26.07], [2.87, 2.61, 25.67], [1.44, 7.08, 36.35], [2.87, 8.55, 35.5], [1.44, 8.55, 33.81], [2.87, 1.22, 32.95], [1.44, 7.08, 31.24], [2.87, 8.55, 30.39], [1.44, 8.51, 28.67], [2.87, 1.19, 27.92], [1.44, 1.26, 26.19], [0.0, 8.72, 25.37], [1.44, 4.15, 36.35], [2.87, 5.61, 35.5], [1.44, 5.62, 33.81], [2.87, 7.08, 32.95], [1.44, 4.15, 31.24], [2.87, 5.62, 30.39], [1.44, 5.63, 28.66], [2.87, 7.07, 27.76], [1.44, 7.09, 25.9], [0.0, 5.56, 25.23]], "relaxed_positions_A": [[2.87, 1.6, 6.85], [1.44, 2.12, 7.83], [0.0, 3.2, 8.6], [1.44, 0.92, 9.21], [0.0, 0.0, 10.03], [1.44, 3.54, 10.87], [2.88, 1.34, 11.38], [1.44, 2.2, 12.23], [0.0, 3.06, 13.08], [1.44, 0.86, 13.57], [0.0, 0.0, 14.43], [1.44, 3.54, 15.28], [0.0, 1.34, 15.77], [1.44, 2.2, 16.63], [0.0, 3.06, 17.48], [1.44, 0.86, 17.97], [0.0, 0.0, 18.83], [1.44, 3.51, 19.71], [2.88, 1.28, 20.29], [1.44, 2.14, 21.14], [2.88, 3.04, 21.94], [1.44, 0.88, 22.71], [2.87, 8.54, 23.37], [1.44, 3.89, 24.05], [2.87, 6.0, 6.85], [1.44, 6.52, 7.83], [0.0, 7.6, 8.6], [1.44, 5.32, 9.21], [0.0, 4.4, 10.03], [1.44, 7.94, 10.87], [2.88, 5.74, 11.38], [1.44, 6.6, 12.23], [0.0, 7.46, 13.08], [1.44, 5.26, 13.57], [0.0, 4.4, 14.43], [1.44, 7.94, 15.28], [0.0, 5.74, 15.77], [1.44, 6.6, 16.63], [0.0, 7.46, 17.48], [1.44, 5.26, 17.97], [0.0, 4.4, 18.83], [1.44, 7.95, 19.62], [2.88, 5.78, 20.11], [1.44, 6.66, 20.94], [2.88, 7.55, 21.74], [1.44, 5.35, 22.25], [2.88, 4.49, 23.1], [1.44, 7.45, 23.88], [1.44, 1.37, 36.44], [2.87, 2.84, 35.59], [1.44, 2.84, 33.9], [2.87, 4.3, 33.04], [1.44, 1.37, 31.34], [2.88, 2.84, 30.48], [1.44, 2.85, 28.8], [2.88, 4.33, 27.93], [1.44, 4.3, 26.17], [2.88, 2.77, 25.74], [1.44, 7.24, 36.44], [2.87, 8.7, 35.59], [1.44, 8.7, 33.9], [2.87, 1.37, 33.04], [1.44, 7.24, 31.34], [2.88, 8.71, 30.48], [1.44, 8.68, 28.76], [2.88, 1.35, 27.98], [1.44, 1.42, 26.25], [-0.0, 8.85, 25.39], [1.44, 4.3, 36.44], [2.87, 5.77, 35.59], [1.44, 5.77, 33.9], [2.87, 7.24, 33.04], [1.44, 4.31, 31.34], [2.88, 5.77, 30.48], [1.44, 5.79, 28.75], [2.88, 7.25, 27.83], [1.44, 7.22, 26.01], [-0.0, 5.74, 25.48]], "largest_force_eV_per_A": 0.136}, "notes_on_the_results": {"known_limit": "Against measurements of liquid metals on crystals with a gap, this method's works of separation did worse than predicting no change. They are those of ideal, clean faces, and can be many times the measured ones, above all on diamond, SiC and nitrides. "}, "run_times": ["structure search with the learned potential PET-MAD and D3 (78 atoms): 198 s on 16 vCPUs (AMD EPYC).", "r²SCAN+rVV10 potentials and edges of a bulk crystal in our DFT code (6 atoms): 4 s on 16 vCPUs (AMD EPYC).", "HSE06 band edges of a bulk crystal in our DFT code (6 atoms): 5 s on 16 vCPUs (AMD EPYC).", "r²SCAN+rVV10 relaxation of a slab in our DFT code, 3 runs (30 to 78 atoms): 27 to 270 s each on 16 vCPUs (AMD EPYC).", "r²SCAN+rVV10 single point of a slab in our DFT code, 3 runs (30 to 78 atoms): 19 to 157 s each on 16 vCPUs (AMD EPYC)."]}